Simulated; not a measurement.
{"material": "C2/m CoGe(001) on I4/mcm SrS₂(001)", "family": "metals on semiconductors and insulators", "design": {"substrate": "SrS2", "film": "CoGe", "fit": 1}, "method": "One abrupt interface between two stoichiometric slabs in vacuum, at 0 K, with the film strained to the substrate. Indices are on the axes of each space group's standard setting. Each crystal was relaxed beforehand in r²SCAN+rVV10 in VASP. The learned potential PET-MAD ranked its faces and endings, and with D3 chose the arrangement, and but for magnetic metals and some other magnets set the film's thinning and inner displacements and each slab's far face, which DFT holds as they are. r²SCAN+rVV10 in our DFT code (PAW, 480 eV, dipole correction) relaxed up to 6 Å on each side of the interface, and the same atoms of each slab alone, for up to three pairs of endings. The values are those of the pair with the highest work of separation less the cost of its two cuts, which is the potential's less what the bare slabs gain in DFT. Band edges are those of the unstrained bulk crystals in HSE06, plus any spin–orbit shift from r²SCAN in VASP, lined up by the atoms' potentials in each slab's middle, and followed to the interface along any field there.", "check_against_measurements": {"summary": "The barriers were compared with published measurements on 249 pairs, whatever face was measured and with a pair's two barriers related by its measured gap, and were 0.45 eV off for electrons and 0.53 for holes (root mean square), with the largest misses on wide gaps. Their differences between two substrates under one metal beat predicting none, though for electrons only narrowly without the gaps of over 5 eV, but those between two metals on one substrate didn't: they were 0.44 eV off against 0.38, though 70% of those measured at 0.2 eV or more had the right sign. The works were compared with those of 62 pairs, mostly from liquid drops on ceramics or glass and then raised by 28% (the median by which the solid metals' calculated surface energies exceed their liquids' measured surface tensions), and were 0.76 J/m² too high on average, most of all on nitrides, SiC and diamond, and their differences were worse than predicting none (1.04 against 0.54 J/m²). The dipole is unchecked. Where two metals' barriers were calculated to differ by 0.65 eV or more, the measured difference was typically a third of that, so a ranking of metals is the calculation's, and may not hold in real contacts. The 25 electron barriers that were calculated at 0.6 eV or less, with 1.5 eV or more for holes, were 0.5 eV too low on average. About a fifth of the library was added after this comparison: most of its magnets, ordered alloys and semimetals, every crystal of over 24 atoms, and those with Pr, Nd or a noble gas. Eleven electron barriers with those metals, seven of them Cr's, were then 0.77 eV off, or 0.43 without Cr on BN, which was 2.2 eV too low. Three more were stopped unfinished.", "properties": {"electron barrier": {"bar": "missed, with an error in a change of substrate of 0.63 eV, against a bar of 0.40 and 1.31 for predicting no change", "least_change_taken_as_resolved": "0.65 eV"}, "hole barrier": {"bar": "missed, with an error in a change of substrate of 0.80 eV, against a bar of 0.40 and 1.71 for predicting no change", "least_change_taken_as_resolved": "0.8 eV"}}, "failed": {"a barrier's change between two metals on one substrate": "an error of 0.44 eV, against a bar of 0.40 and 0.38 for predicting no change", "work of separation": "an error in a change of 1.04 J/m², against a bar of 0.45 and 0.54 for predicting no change"}}, "known_limit": "Against measurements of liquid metals on crystals with a gap, this method's works of separation did worse than predicting no change. They are those of ideal, clean faces, and can be many times the measured ones, above all on diamond, SiC and nitrides. Our DFT code often warns that a k-mesh, which is shifted off Γ, lacks the crystal's symmetry. For 107 bulk crystals with that warning, the HSE06 gaps were within 0.1 eV of VASP's. Its effect on the slabs is untested.", "warnings": ["Nothing tests how far the two crystals would react in time, or whether this interface could be grown. Other faces, endings or oxygen contents can give very different values."], "caution": "Some of these results are doubtful; see the notes after them.", "substrate": {"formula": "SrS2", "space_group": "I4/mcm", "lattice_lengths_A": [6.103, 6.103, 7.635], "face": "(001)", "cells_in_the_ending": 1, "outer_planes_before_relaxing": "S₂, Sr₂ at 1.9 Å (the cut goes through a plane of S₄, and leaves it partly filled, with S₂)", "on_the_relaxed_bare_face": "each element's outermost atom lies at a depth of 0.0 Å for S and 1.6 Å for Sr", "hse06_gap_eV": 2.38, "r2scan_rvv10_gap_without_spin_orbit_coupling_eV": 1.68, "spin_orbit_coupling_included": true, "bare_ionisation_energy_eV": 6.42, "bare_electron_affinity_eV": 4.05}, "film": {"formula": "CoGe", "space_group": "C2/m", "lattice_lengths_A": [11.555, 3.704, 4.861], "face": "(001)", "cells_in_the_ending": 1, "outer_planes_before_relaxing": "Co, Ge at 0.9 Å, CoGe at 1.5 Å, Co at 2.4 Å", "on_the_relaxed_bare_face": "each element's outermost atom lies at a depth of 0.0 Å for Co and 0.4 Å for Ge", "note": "The lattice lengths are the unstrained crystal's, and the bare levels the strained film's.", "bare_work_function_eV": 4.33}, "fit": "5 cells of CoGe(001) on 3 of SrS₂(001), with [1-10] along [010], in 111.7 Å² and 210 atoms; the film is strained by +4.2% and +0.2% in the plane and −1.2% along its normal", "values": {"electron_barrier_eV": 1.79, "hole_barrier_eV": 0.59, "work_of_separation_J_per_m2": 2.34, "shortest_distance_across_A": 2.09, "interface_dipole_eV": -1.5}, "standard_errors": {}, "definitions": {"electron_barrier_eV": "The substrate's conduction edge less the Fermi level.", "hole_barrier_eV": "The Fermi level less the substrate's valence edge.", "work_of_separation_J_per_m2": "The energy to part the interface into two relaxed slabs, with the film still strained.", "shortest_distance_across_A": "The shortest distance between an atom of the substrate and one of the film.", "interface_dipole_eV": "How far joining raises the film's levels against the substrate's, from where a common vacuum level puts them."}, "search": ["the learned potential PET-MAD, with D3's dispersion, relaxed 48 placings of 3 pairs of endings, and has a work of separation of 2.32 J/m² for this one", "SrS₂ ends, before relaxing and in one cell of its face, in S₂, Sr₂ at 1.9 Å (the cut goes through a plane of S₄, and leaves it partly filled, with S₂)", "CoGe ends, before relaxing and in one cell of its face, in Co, Ge at 0.9 Å, CoGe at 1.5 Å, Co at 2.4 Å"], "other_endings": ["in the same DFT with CoGe ending in CoGe, Ge at 0.7 Å, Co at 1.6 Å, Ge at 2.4 Å, which ranks 0.95 J/m² behind: electron barrier 1.80 eV, hole barrier 0.58 eV, dipole −1.50 eV and work of separation 1.60 J/m², with a bare work function of 4.34 eV for CoGe and Co–S nearest across (its joined cell's furthest atom, of S, moved 3.04 Å; less sure, for a field in a slab, a rearranged joined cell and the start of a reaction or of mixing)", "in the same DFT with CoGe ending in Ge, CoGe at 0.6 Å, Co at 1.5 Å, CoGe at 2.5 Å, which ranks 1.32 J/m² behind: electron barrier 1.25 eV, hole barrier 1.13 eV, dipole −0.52 eV and work of separation 1.05 J/m², with a bare work function of 4.78 eV for CoGe and Ge–S nearest across (its joined cell's furthest atom, of S, moved 1.48 Å; less sure, for a rearranged joined cell and the start of a reaction or of mixing)"], "bonding": "shortest distance across 2.09 Å (Co–S, the film's atom first); contacts within 1.17 times their covalent radii and 0.7 Å of both atoms' shortest: Co–S 8.1 per nm² at 2.09–2.25 Å, Ge–S 2.7 per nm² at 2.41–2.58 Å, Ge–Sr 1.8 per nm² at 3.57–3.68 Å", "structure": {"cell_A": [[6.103, 0.0, 0.0], [0.0, 18.309, 0.0], [0.0, 0.0, 46.08]], "symbols": "S S Sr Sr S S S S Sr Sr S S S S Sr Sr S S S S Sr Sr S S S S Sr Sr S S S S Sr Sr S S S S Sr Sr S S S S Sr Sr S S S S Sr Sr S S S S Sr Sr S S S S Sr Sr S S S S Sr Sr S S S S Sr Sr S S S S Sr Sr S S S S Sr Sr S S Ge Ge Co Co Co Ge Ge Co Ge Ge Co Co Co Ge Ge Co Ge Ge Co Co Co Ge Ge Co Ge Ge Co Co Co Ge Ge Co Ge Ge Co Co Co Ge Ge Co Ge Ge Co Co Co Ge Ge Co Ge Ge Co Co Co Ge Ge Co Ge Ge Co Co Co Ge Ge Co Ge Ge Co Co Co Ge Ge Co Ge Ge Co Co Co Ge Ge Co Ge Ge Co Co Co Ge Ge Co Ge Ge Co Co Co Ge Ge Co Ge Ge Co Co Co Ge Ge Co Ge Ge Co Co Co Ge Ge Co Ge Ge Co Co Co Ge Ge Co", "substrate_atoms": 90, "positions_from_the_learned_potential_A": [[2.32, 0.74, 6.61], [3.79, 5.36, 6.61], [0.0, 6.1, 8.22], [3.06, 3.05, 8.23], [5.36, 3.8, 10.09], [0.74, 2.31, 10.08], [2.3, 5.36, 10.19], [3.8, 0.74, 10.18], [3.05, 3.05, 12.05], [0.0, 0.0, 12.05], [2.31, 0.74, 13.96], [3.79, 5.36, 13.96], [5.36, 2.31, 13.96], [0.74, 3.79, 13.96], [0.0, 0.0, 15.87], [3.05, 3.05, 15.87], [5.36, 3.79, 17.78], [0.74, 2.31, 17.78], [2.31, 5.36, 17.78], [3.79, 0.74, 17.78], [3.05, 3.05, 19.69], [0.0, 0.0, 19.69], [2.3, 0.64, 21.54], [3.83, 5.37, 21.68], [5.39, 2.22, 21.84], [0.74, 3.76, 21.8], [6.04, 18.03, 23.78], [2.95, 2.67, 23.66], [2.36, 5.19, 24.88], [2.87, 17.91, 24.71], [2.32, 6.85, 6.61], [3.79, 11.47, 6.61], [0.0, 12.2, 8.22], [3.06, 9.16, 8.23], [5.36, 9.9, 10.09], [0.74, 8.41, 10.08], [2.3, 11.46, 10.19], [3.8, 6.85, 10.18], [3.05, 9.15, 12.05], [0.0, 6.1, 12.05], [2.31, 6.85, 13.96], [3.79, 11.46, 13.96], [5.36, 8.41, 13.96], [0.74, 9.9, 13.96], [0.0, 6.1, 15.87], [3.05, 9.15, 15.87], [5.36, 9.9, 17.78], [0.74, 8.41, 17.78], [2.31, 11.46, 17.78], [3.79, 6.85, 17.78], [3.05, 9.15, 19.69], [0.0, 6.1, 19.69], [2.34, 6.88, 21.66], [3.81, 11.51, 21.4], [5.36, 8.47, 21.5], [0.75, 9.95, 21.48], [6.08, 6.41, 23.55], [3.1, 9.46, 23.48], [0.03, 9.39, 24.66], [2.86, 8.07, 26.01], [2.32, 12.95, 6.61], [3.79, 17.57, 6.61], [0.0, 18.3, 8.22], [3.06, 15.26, 8.23], [5.36, 16.01, 10.09], [0.74, 14.51, 10.08], [2.3, 17.56, 10.19], [3.8, 12.95, 10.18], [3.05, 15.26, 12.05], [0.0, 12.21, 12.05], [2.31, 12.95, 13.96], [3.79, 17.57, 13.96], [5.36, 14.51, 13.96], [0.74, 16.0, 13.96], [0.0, 12.21, 15.87], [3.05, 15.26, 15.87], [5.36, 16.0, 17.78], [0.74, 14.51, 17.78], [2.31, 17.57, 17.78], [3.79, 12.95, 17.78], [3.05, 15.26, 19.69], [0.0, 12.21, 19.69], [2.28, 12.95, 21.44], [3.83, 17.51, 21.54], [5.37, 14.46, 21.71], [0.73, 15.99, 21.69], [0.05, 12.18, 23.61], [3.0, 15.07, 23.5], [0.58, 15.48, 25.68], [3.1, 12.26, 24.55], [3.18, 15.79, 39.47], [0.72, 14.97, 38.81], [1.39, 17.23, 38.7], [5.04, 16.41, 38.19], [2.73, 15.64, 37.13], [4.69, 14.26, 37.11], [0.72, 17.01, 36.48], [4.66, 16.28, 35.72], [2.45, 15.55, 34.79], [5.75, 14.61, 34.35], [0.4, 16.91, 34.13], [4.23, 16.15, 33.32], [1.94, 15.37, 32.5], [3.92, 14.01, 32.29], [6.02, 16.74, 31.8], [3.82, 16.02, 30.92], [1.65, 15.23, 30.09], [4.95, 14.4, 29.55], [5.74, 16.66, 29.36], [3.42, 15.87, 28.5], [1.16, 14.86, 27.72], [1.55, 17.34, 27.99], [4.86, 16.93, 26.96], [2.58, 16.32, 26.23], [4.41, 12.13, 39.47], [1.94, 11.31, 38.81], [2.61, 13.57, 38.7], [0.16, 12.75, 38.19], [3.95, 11.98, 37.13], [5.91, 10.6, 37.11], [1.94, 13.34, 36.48], [5.88, 12.62, 35.72], [3.67, 11.89, 34.79], [0.87, 10.95, 34.35], [1.63, 13.25, 34.13], [5.45, 12.48, 33.32], [3.16, 11.71, 32.5], [5.14, 10.35, 32.29], [1.14, 13.08, 31.8], [5.04, 12.36, 30.97], [2.82, 11.68, 30.16], [0.08, 10.69, 29.6], [0.77, 13.0, 29.46], [4.56, 12.24, 28.66], [2.19, 11.52, 27.87], [3.16, 13.78, 27.36], [0.22, 12.63, 27.11], [4.18, 12.02, 26.33], [5.63, 8.47, 39.47], [3.16, 7.65, 38.81], [3.83, 9.9, 38.7], [1.38, 9.09, 38.19], [5.17, 8.32, 37.13], [1.03, 6.93, 37.11], [3.16, 9.68, 36.48], [1.0, 8.96, 35.72], [4.89, 8.23, 34.79], [2.09, 7.29, 34.35], [2.85, 9.59, 34.13], [0.56, 8.82, 33.32], [4.38, 8.05, 32.5], [0.26, 6.69, 32.29], [2.36, 9.42, 31.8], [0.2, 8.67, 30.91], [4.16, 7.9, 30.14], [1.39, 7.04, 29.44], [2.13, 9.34, 29.4], [5.9, 8.53, 28.47], [3.6, 7.45, 27.94], [4.04, 10.05, 27.86], [1.2, 9.61, 26.89], [4.93, 8.61, 26.27], [0.74, 4.81, 39.47], [4.38, 3.98, 38.81], [5.05, 6.24, 38.7], [2.6, 5.42, 38.19], [0.29, 4.66, 37.13], [2.25, 3.27, 37.11], [4.38, 6.02, 36.48], [2.22, 5.3, 35.72], [0.01, 4.56, 34.79], [3.31, 3.63, 34.35], [4.07, 5.92, 34.13], [1.78, 5.16, 33.32], [5.6, 4.39, 32.5], [1.48, 3.03, 32.29], [3.58, 5.76, 31.8], [1.36, 5.07, 30.93], [5.35, 4.28, 30.04], [2.41, 3.34, 29.67], [3.33, 5.51, 29.5], [1.05, 4.89, 28.51], [4.98, 4.03, 27.71], [5.63, 6.41, 27.23], [3.03, 5.14, 27.14], [0.8, 4.7, 26.22], [1.96, 1.15, 39.47], [5.6, 0.32, 38.81], [0.17, 2.58, 38.7], [3.82, 1.76, 38.19], [1.51, 0.99, 37.13], [3.47, 17.92, 37.11], [5.6, 2.36, 36.48], [3.44, 1.64, 35.72], [1.23, 0.9, 34.79], [4.53, 18.28, 34.35], [5.29, 2.26, 34.13], [3.01, 1.5, 33.32], [0.72, 0.73, 32.5], [2.7, 17.68, 32.29], [4.8, 2.09, 31.8], [2.6, 1.36, 30.97], [0.37, 0.74, 30.13], [3.75, 18.05, 29.58], [4.44, 2.04, 29.46], [2.13, 1.3, 28.62], [5.88, 0.56, 27.83], [0.73, 2.55, 27.02], [3.96, 1.91, 27.13], [2.06, 0.75, 26.32]], "relaxed_positions_A": [[2.32, 0.74, 6.61], [3.79, 5.36, 6.61], [0.0, 6.1, 8.22], [3.06, 3.05, 8.23], [5.36, 3.8, 10.09], [0.74, 2.31, 10.08], [2.3, 5.36, 10.19], [3.8, 0.74, 10.18], [3.05, 3.05, 12.05], [0.0, 0.0, 12.05], [2.31, 0.74, 13.96], [3.79, 5.36, 13.96], [5.36, 2.31, 13.96], [0.74, 3.79, 13.96], [0.0, 0.0, 15.87], [3.05, 3.05, 15.87], [5.36, 3.79, 17.78], [0.74, 2.31, 17.78], [2.31, 5.36, 17.78], [3.79, 0.74, 17.78], [3.05, 3.05, 19.69], [0.0, 0.0, 19.69], [2.29, 0.65, 21.51], [3.83, 5.37, 21.66], [5.39, 2.21, 21.83], [0.73, 3.77, 21.78], [6.05, 18.04, 23.77], [2.95, 2.7, 23.63], [2.38, 5.24, 24.85], [2.87, 17.93, 24.7], [2.32, 6.85, 6.61], [3.79, 11.47, 6.61], [0.0, 12.2, 8.22], [3.06, 9.16, 8.23], [5.36, 9.9, 10.09], [0.74, 8.41, 10.08], [2.3, 11.46, 10.19], [3.8, 6.85, 10.18], [3.05, 9.15, 12.05], [0.0, 6.1, 12.05], [2.31, 6.85, 13.96], [3.79, 11.46, 13.96], [5.36, 8.41, 13.96], [0.74, 9.9, 13.96], [0.0, 6.1, 15.87], [3.05, 9.15, 15.87], [5.36, 9.9, 17.78], [0.74, 8.41, 17.78], [2.31, 11.46, 17.78], [3.79, 6.85, 17.78], [3.05, 9.15, 19.69], [0.0, 6.1, 19.69], [2.34, 6.88, 21.64], [3.81, 11.51, 21.4], [5.36, 8.48, 21.48], [0.76, 9.95, 21.48], [6.06, 6.43, 23.55], [3.11, 9.47, 23.49], [-0.01, 9.43, 24.66], [2.85, 8.09, 26.05], [2.32, 12.95, 6.61], [3.79, 17.57, 6.61], [0.0, 18.3, 8.22], [3.06, 15.26, 8.23], [5.36, 16.01, 10.09], [0.74, 14.51, 10.08], [2.3, 17.56, 10.19], [3.8, 12.95, 10.18], [3.05, 15.26, 12.05], [0.0, 12.21, 12.05], [2.31, 12.95, 13.96], [3.79, 17.57, 13.96], [5.36, 14.51, 13.96], [0.74, 16.0, 13.96], [0.0, 12.21, 15.87], [3.05, 15.26, 15.87], [5.36, 16.0, 17.78], [0.74, 14.51, 17.78], [2.31, 17.57, 17.78], [3.79, 12.95, 17.78], [3.05, 15.26, 19.69], [0.0, 12.21, 19.69], [2.28, 12.95, 21.42], [3.84, 17.52, 21.51], [5.38, 14.47, 21.69], [0.73, 16.01, 21.67], [0.08, 12.21, 23.6], [2.99, 15.09, 23.47], [0.62, 15.47, 25.67], [3.13, 12.29, 24.54], [3.15, 15.78, 39.49], [0.68, 14.95, 38.83], [1.35, 17.21, 38.72], [5.0, 16.39, 38.21], [2.69, 15.62, 37.15], [4.65, 14.24, 37.13], [0.68, 16.99, 36.5], [4.62, 16.26, 35.74], [2.41, 15.53, 34.81], [5.71, 14.6, 34.37], [0.37, 16.89, 34.15], [4.19, 16.13, 33.34], [1.9, 15.36, 32.52], [3.88, 14.0, 32.31], [5.98, 16.72, 31.82], [3.8, 15.99, 30.93], [1.62, 15.22, 30.1], [4.94, 14.39, 29.54], [5.71, 16.66, 29.37], [3.4, 15.88, 28.51], [1.18, 14.84, 27.73], [1.53, 17.33, 27.99], [4.86, 16.96, 27.0], [2.62, 16.32, 26.24], [4.37, 12.11, 39.49], [1.9, 11.29, 38.83], [2.57, 13.55, 38.72], [0.12, 12.73, 38.21], [3.91, 11.96, 37.15], [5.87, 10.58, 37.13], [1.9, 13.33, 36.5], [5.84, 12.6, 35.74], [3.63, 11.87, 34.81], [0.83, 10.94, 34.37], [1.59, 13.23, 34.15], [5.41, 12.47, 33.34], [3.12, 11.69, 32.52], [5.1, 10.34, 32.31], [1.1, 13.06, 31.82], [5.0, 12.36, 30.99], [2.79, 11.67, 30.17], [0.05, 10.66, 29.62], [0.75, 12.98, 29.49], [4.56, 12.2, 28.68], [2.19, 11.54, 27.88], [3.2, 13.75, 27.39], [0.21, 12.62, 27.15], [4.2, 12.0, 26.31], [5.59, 8.45, 39.49], [3.12, 7.63, 38.83], [3.79, 9.89, 38.72], [1.34, 9.07, 38.21], [5.13, 8.3, 37.15], [0.99, 6.92, 37.13], [3.12, 9.66, 36.5], [0.96, 8.94, 35.74], [4.85, 8.21, 34.81], [2.05, 7.27, 34.37], [2.81, 9.57, 34.15], [0.53, 8.8, 33.34], [4.34, 8.03, 32.52], [0.22, 6.67, 32.31], [2.32, 9.4, 31.82], [0.18, 8.65, 30.93], [4.14, 7.89, 30.16], [1.36, 7.02, 29.47], [2.11, 9.34, 29.41], [5.91, 8.49, 28.49], [3.58, 7.44, 27.96], [4.03, 10.03, 27.9], [1.19, 9.6, 26.94], [4.95, 8.62, 26.3], [0.7, 4.79, 39.49], [4.34, 3.97, 38.83], [5.01, 6.23, 38.72], [2.56, 5.41, 38.21], [0.25, 4.64, 37.15], [2.21, 3.25, 37.13], [4.34, 6.0, 36.5], [2.18, 5.28, 35.74], [-0.03, 4.55, 34.81], [3.27, 3.61, 34.37], [4.03, 5.91, 34.15], [1.75, 5.14, 33.34], [5.56, 4.37, 32.52], [1.44, 3.01, 32.31], [3.54, 5.74, 31.82], [1.32, 5.06, 30.93], [5.33, 4.26, 30.07], [2.45, 3.34, 29.69], [3.31, 5.53, 29.52], [1.06, 4.85, 28.49], [5.0, 4.03, 27.75], [5.64, 6.37, 27.21], [3.05, 5.12, 27.18], [0.83, 4.68, 26.17], [1.93, 1.13, 39.49], [5.56, 0.31, 38.83], [0.13, 2.56, 38.72], [3.78, 1.74, 38.21], [1.47, 0.98, 37.15], [3.43, 17.9, 37.13], [5.56, 2.34, 36.5], [3.4, 1.62, 35.74], [1.19, 0.89, 34.81], [4.49, 18.26, 34.37], [5.25, 2.25, 34.15], [2.97, 1.48, 33.34], [0.68, 0.71, 32.52], [2.66, 17.66, 32.31], [4.76, 2.08, 31.82], [2.56, 1.35, 30.99], [0.36, 0.72, 30.14], [3.71, 18.02, 29.62], [4.43, 2.0, 29.5], [2.13, 1.31, 28.62], [5.91, 0.57, 27.82], [0.72, 2.56, 27.02], [3.98, 1.9, 27.16], [2.08, 0.78, 26.31]], "largest_force_eV_per_A": 0.018}, "notes_on_the_results": {"warnings": ["The slab of SrS₂ carries a field, by which its levels are put 0.13 eV higher at the interface than in its middle. The values are less sure for that.", "SrS₂'s bare levels, and so the dipole, are those of its partly filled plane, and may be far from a real surface's. So may the line-up, where the crystals hardly bond.", "The joined cell has rearranged, moving an atom of S in SrS₂ by 3.2 Å, and another search could end elsewhere.", "The crystals have begun to react or mix, and the values include that. These atoms have lost at least half of their shortest bonds to their own crystal, and are bonded to the other: 6 S of SrS₂ (from S to Co).", "Alone, the slab of CoGe has rearranged, moving an atom of Ge by 1.5 Å. Its bare levels are that slab's, and the work is measured against it."]}, "run_times": ["structure search with the learned potential PET-MAD and D3 (210 atoms): 839 s on 16 vCPUs (AMD EPYC).", "r²SCAN+rVV10 potentials and edges of a bulk crystal in our DFT code (6 atoms): 5 s on 16 vCPUs (AMD EPYC).", "HSE06 band edges of a bulk crystal in our DFT code (6 atoms): 10 s on 16 vCPUs (AMD EPYC).", "r²SCAN+rVV10 relaxation of a slab in our DFT code, 5 runs (90 to 210 atoms): 343 to 2,756 s each on 16 vCPUs (Intel Xeon).", "r²SCAN+rVV10 single point of a slab in our DFT code, 3 runs (210 atoms): 548 to 881 s each on 60 vCPUs (Intel Xeon).", "r²SCAN+rVV10 single point of a slab in our DFT code, 4 runs (90 to 120 atoms): 132 to 567 s each on 16 vCPUs (Intel Xeon).", "r²SCAN+rVV10 relaxation of a slab in our DFT code, 2 runs (210 atoms): 903 to 964 s each on 60 vCPUs (AMD EPYC, Intel Xeon)."]}